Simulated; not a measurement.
{"series": "The slip by [0 0 1] on (0 1 0) in D0a crystals", "what_changes": "the crystal", "about": "These values are gathered from the members' own records, and the series may have further members that aren't given here. A pair of members is compared in the methods that have both. The methods disagree on it if two put it in opposite orders, each by more than any stated margin, and it's otherwise too close to tell if one is within that margin. Signs are counted likewise. A percentage is null where the mean size is within the margin. Agreement between methods doesn't show that they're right.", "quantities": [{"quantity": "the highest energy on the straight path, in mJ/m²", "methods_and_checks": ["r²SCAN relaxed a member in the DFT code, with plane waves and PAW, and any other functional is a single point on that structure, scaled to its own volume but for HSE06 and TASK. The energy of slip hasn't been checked against measurements."], "members": [{"member": "Cu3Ge", "r2SCAN": 934.0, "PBEsol": 941.0, "RPBE": 736.0, "LDA": 977.0}, {"member": "Ag3Sn", "r2SCAN": 499.0, "PBEsol": 563.0, "RPBE": 394.0, "LDA": 586.0}], "agreement": {"margin": 5.0, "all methods": {"on_each_member's_sign": {"agree": 2, "disagree": 0}, "on_each_pair's_order": {"agree": 1, "disagree": 0}}, "PBEsol against r2SCAN": {"on_each_member's_sign": {"agree": 2, "disagree": 0}, "on_each_pair's_order": {"agree": 1, "disagree": 0}, "mean_difference": 35.5, "mean_absolute_difference_as_percent_of_the_mean_size": 5.0, "mean_absolute_difference_in_changes_between_members_as_percent_of_their_mean_size": 13.1}, "RPBE against r2SCAN": {"on_each_member's_sign": {"agree": 2, "disagree": 0}, "on_each_pair's_order": {"agree": 1, "disagree": 0}, "mean_difference": -152.0, "mean_absolute_difference_as_percent_of_the_mean_size": 21.1, "mean_absolute_difference_in_changes_between_members_as_percent_of_their_mean_size": 21.4}, "LDA against r2SCAN": {"on_each_member's_sign": {"agree": 2, "disagree": 0}, "on_each_pair's_order": {"agree": 1, "disagree": 0}, "mean_difference": 65.0, "mean_absolute_difference_as_percent_of_the_mean_size": 9.1, "mean_absolute_difference_in_changes_between_members_as_percent_of_their_mean_size": 10.1}}}]}